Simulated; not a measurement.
{"formula": "V3Ag", "space_group": "Cmmm", "property": "altermagnetism and spin splitting", "method": {"name": "r²SCAN", "program": "dft", "known_error": "Its classing of a given order agreed with a second analysis for all 137 antiferromagnets in our tests, so it is as sure as the calculated order and structure."}, "caution": "The crystal's structure or ground state is in some doubt; see the notes after the results.", "structure": {"cell": {"a": 3.078, "b": 4.295, "c": 8.702}, "sites": [["V", "2a", 0, 0, 0], ["V", "4l", 0, 0.5, 0.2302], ["Ag", "2d", 0, 0, 0.5]], "relaxed_in": "r²SCAN", "starting_structure": "a guess, made by putting other elements into a known structure and scaling its cell"}, "values": {"is_altermagnet": false, "largest_spin_moment_within_a_sphere_μB": 0.74}, "ground_state": {"method": "r²SCAN", "program": "dft", "energy_above_hull_meV_per_atom": 147, "magnetic_order": "antiferromagnetic", "kind_of_order_is_decided_in_this_method": false}, "notes_on_the_results": {"notes": ["In the calculated order, spins are opposed in half of the V2–V2 pairs at 2.64 Å and in all at 3.08 Å. An element's sites are numbered as they come in the structure. The real crystal's pattern can be another.", "It isn't an altermagnet, since a translation takes one spin's atoms to the other's, which makes the two spins' bands the same at every k-point. None of the orders that were searched is one.", "The remaining notes are on the crystal's structure and ground state.", "The magnetic order is undecided, since the lowest states are too close to rank with confidence. DFT often gives a metal weak moments that the real one lacks, so this one's may not be real.", "In its magnetic order, a distortion strains the crystal by up to 0.6%, which is averaged out in the structure that is given."]}}